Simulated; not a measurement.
{"series": "Pairs of an interstitial C with a defect on a site of C in diamond, at the charge 0", "what_changes": "the partner", "about": "These values are gathered from the members' own records, and the series may have further members that aren't given here. A pair of members is compared in the methods that have both. The methods disagree on it if two put it in opposite orders, each by more than any stated margin, and it's otherwise too close to tell if one is within that margin. Signs are counted likewise. A percentage is null where the mean size is within the margin. Agreement between methods doesn't show that they're right.", "quantities": [{"quantity": "the relaxation volume, in Å³", "methods_and_checks": ["Plane-wave PAW DFT, from supercells' stresses, with each method on its own lattice. Against measurements, and as a share of their mean size, HSE06 missed the volumes of 12 dopants in Si, Ge, GaAs and diamond by 20% on average, the pressure shifts of 16 levels in Si, Ge, GaAs and InP by 19%, and the traceless dipoles of 6 defects in Si and diamond by 26%, with every clear sign right. Most of those levels' shifts are largely the band's own. No other host was checked, and so no oxide or nitride."], "members": [{"member": "Al on a site of C", "HSE06": 18.8, "DD-r²SCAN": 19.0, "r²SCAN": 19.4}, {"member": "As on a site of C", "HSE06": 20.6, "DD-r²SCAN": 20.8, "r²SCAN": 21.3}, {"member": "B on a site of C", "HSE06": 11.3, "DD-r²SCAN": 11.4, "r²SCAN": 11.7}, {"member": "Ge on a site of C", "HSE06": 21.1, "DD-r²SCAN": 21.3, "r²SCAN": 21.6}, {"member": "N on a site of C", "HSE06": 9.7, "DD-r²SCAN": 9.8, "r²SCAN": 10.1}, {"member": "O on a site of C", "HSE06": 9.6, "DD-r²SCAN": 9.8, "r²SCAN": 10.0}, {"member": "Si on a site of C", "HSE06": 19.1, "DD-r²SCAN": 19.2, "r²SCAN": 19.6}, {"member": "Sn on a site of C", "HSE06": 26.6, "DD-r²SCAN": 26.9, "r²SCAN": 27.4}], "agreement": {"margin": 0.7, "all methods": {"on_each_member's_sign": {"agree": 8, "disagree": 0}, "on_each_pair's_order": {"agree": 25, "disagree": 0, "too_close_to_tell": 3}}, "DD-r²SCAN against HSE06": {"on_each_member's_sign": {"agree": 8, "disagree": 0}, "on_each_pair's_order": {"agree": 25, "disagree": 0, "too_close_to_tell": 3}, "mean_difference": 0.175, "mean_absolute_difference_as_percent_of_the_mean_size": 1.0, "mean_absolute_difference_in_changes_between_members_as_percent_of_their_mean_size": 1.1}, "r²SCAN against HSE06": {"on_each_member's_sign": {"agree": 8, "disagree": 0}, "on_each_pair's_order": {"agree": 25, "disagree": 0, "too_close_to_tell": 3}, "mean_difference": 0.537, "mean_absolute_difference_as_percent_of_the_mean_size": 3.1, "mean_absolute_difference_in_changes_between_members_as_percent_of_their_mean_size": 2.4}}}]}